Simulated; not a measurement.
{"reaction": "Ru(OH)F4 + H2O → Ru(OH)2F3 + HF", "what": "Protolysis in the gas: the OH of H2O takes the place of F on Ru, and that leaves with its H.", "about": "One reaction of two uncharged molecules in the gas. The first is a precursor for atomic layer or chemical vapour deposition, a fragment of one or the product of its earlier exchanges, and the other a co-reactant, etchant, by-product or radical that it may meet. Such reactions run where doses overlap, and are only analogues of those on a surface. The reaction was listed by rule, so the same pair may react faster in another way, and its molecules may never have been made. Each is taken as a monomer, though some, such as BH3 and many of Al's, dimerise. Formulas show which atoms are joined, and no multiple bonds.", "method": {"program": "PySCF 2.15.1, in Gaussian basis sets with density fitting. Elements beyond Kr have scalar-relativistic core potentials, and lighter ones no relativity.", "search": "The learned potential OrbMol-v2 searched each molecule's shapes, conformers and spins. It sought the path from random guesses with the bonds half made, and by drawing the free molecules together, and followed each saddle down on both sides. Isomers of one complex are taken to interconvert freely.", "structures": "The lowest few forms of each molecule and the lowest path's saddles were relaxed in ωB97X-D3(BJ), in def2-TZVP with def2-SVP on C and H. So were that path's intermediates, and the reactants' complex and the deepest one where the potential binds them by over 34 kJ/mol, in one whole spin. That functional also gave the harmonic vibrations (by finite differences), the dipoles, the Mayer bond orders and the Hirshfeld charges, whose free atoms are spherical, spin-restricted Hartree–Fock ones.", "energies": "Single points on those structures in def2-TZVPD, with no counterpoise correction. ωB97M-V is the main method, and each molecule has the spin that is lowest in it. Open shells are unrestricted, and so is a singlet saddle, pair's complex or molecule with a partly filled d shell, where ωB97X-D3(BJ) finds that lower. Those states were tested for stability only in that functional, from which the others start. The d⁰ molecules of Cr, Ru and Os were tested too, unless a doubt says otherwise, but are taken as open shells only where all four functionals prefer that by 8 kJ/mol or more, since exact exchange favours it. Other singlet molecules are restricted and untested. r²SCAN has no exact exchange, and usually puts barriers too low. Spin–orbit coupling is left out, but for the levels of free O, OH and halogen atoms, which are from separate first-order PBE0 runs in our DFT code.", "CCSD(T)": "On restricted Hartree–Fock orbitals with a frozen core, in def2-TZVPP, plus MP2's change on going to def2-QZVPP. It isn't extrapolated to a complete basis. Transition metals' outer s and p shells, and the d shells of Ga to Br and In to I, are correlated in these valence bases with no counterpoise correction, which overbinds their saddles and complexes (by up to 26 kJ/mol, or 39%, in a few tests in MP2).", "thermal_terms": "Ideal gases at 1 bar, of rigid rotors with unscaled harmonic vibrations, each in one conformer. The entropy of modes under about 100 cm⁻¹ is damped by Grimme's formula. All the methods share these terms.", "rates": "Transition-state theory from the free reactants over each saddle, with Eckart's tunnelling. That is in series with their meeting, as hard spheres 5 Å across, and with the products' parting, by detailed balance with such a meeting (or for a single product, with its falling apart at kT/h). They're forward rates, in the limit of high pressure, with any complex in a steady state. An error of 10 kJ/mol changes one eightfold at 300 °C. The shared entropies' error can be tenfold too, and isn't in the spread."}, "known_errors": ["Against measurements on small molecules, ωB97M-V missed three of our five marks. Its reaction enthalpies are off by 7 kJ/mol on average (8%) in 27 cases with no transition metal, which passed, and by 20 (24%) in 14 with one, which missed. Its 16 rates of abstraction are off threefold on average, which passed. Its 12 other rates are off twentyfold, and their changes between like cases by 106%, which missed. The worst are its only two of transition metals: Ti(NMe2)4 with NH3 is ten million times too slow, for no known reason, and Fe(CO)4 with H2, which changes spin, 20,000 times too fast. Its 20 activation energies are off by 7 kJ/mol (42%), which missed. In that order CCSD(T), which lacks that Ti case, is off by 6%, 16%, elevenfold, eightfold and 21%. Four more cases have no calculated rate. Nearly all the rates are of silanes and germanes, and none is of Mo, W, Ru, Rh or Ir, nor of an exchange between centres, a silylation, an addition to an oxo or a transfer of O.", "In 47 random cases with a rate, most of them small, a separate search from other random starts gave one over ten times higher in 1 (2%), by 300,000 times, and over ten times lower in 2.", "DFT refines only the potential's lowest saddle for a stage, unless that fails. "], "molecules": {"Ru(OH)F4": {"spin": "quartet", "other_spins_over_it_kJ_mol": {"doublet": {"ωB97M-V": 15.6, "PW6B95-D3(BJ)": 18.8, "PBE0-D3(BJ)": 27.8, "r²SCAN-D4": 39.9}}, "reacting_bonds": ["Ru–F 1.84 Å, order 0.88"], "charges_e": ["Ru +0.99"], "dipole_D": 1.69, "symmetry_number": 1}, "H2O": {"spin": "singlet", "reacting_bonds": ["H–O 0.96 Å, order 1.00"], "dipole_D": 2.05, "symmetry_number": 2}, "Ru(OH)2F3": {"spin": "doublet", "other_spins_over_it_kJ_mol": {"quartet": {"ωB97M-V": 25.5, "PW6B95-D3(BJ)": 21.5, "PBE0-D3(BJ)": 13.6, "r²SCAN-D4": 1.3}}, "reacting_bonds": ["Ru–O 1.79 Å, order 1.15"], "charges_e": ["Ru +0.90"], "dipole_D": 2.7, "symmetry_number": 1}, "HF": {"spin": "singlet", "reacting_bonds": ["H–F 0.93 Å, order 0.97"], "dipole_D": 1.9, "symmetry_number": 1}}, "reaction_enthalpy_at_298_K_kJ_mol": {"ωB97M-V": -28.9, "PW6B95-D3(BJ)": -27.2, "PBE0-D3(BJ)": -19.3, "r²SCAN-D4": -1.4, "CCSD(T)": -31.6, "range": "30.2 kJ/mol, 139% of their mean size", "signs": "too near zero to tell"}, "of_which_zero_point_kJ_mol": 5.4, "reaction_entropy_at_298_K_J_mol_K": -30.2, "ωB97M-V_reaction_free_energy_at_1_bar_kJ_mol": {"100 °C": -17.7, "200 °C": -14.8, "300 °C": -11.9, "400 °C": -9.1}, "paths": [{"whole_spin": "doublet", "tries": 288, "path": "The lowest found. A lower one may exist.", "stages": [{"saddle_between": "the reactants' complex and the products' complex, by descents in DFT", "imaginary_mode_cm-1": "628i", "enthalpy_over_the_free_reactants_at_298_K_kJ_mol": {"ωB97M-V": -0.7, "PW6B95-D3(BJ)": 0.6, "PBE0-D3(BJ)": 2.9, "r²SCAN-D4": -1.5, "range": "4.4 kJ/mol, of values near zero", "signs": "too near zero to tell"}, "of_which_zero_point_kJ_mol": 4.0, "entropy_at_298_K_J_mol_K": -171.3, "parting": ["Ru–F 2.10 Å, order 0.45", "H–O 1.29 Å, order 0.38"], "forming": ["Ru–O 1.96 Å, order 0.77", "H–F 1.10 Å, order 0.57"], "charge_on_the_first_reactants_atoms_e": -0.08, "spin_on_them": 0.99, "structure_Å": "Ru 0.00 0.00 0.00; F -0.70 1.96 0.30; F 1.75 0.65 -0.27; F 0.48 -1.65 -0.56; F -1.72 -0.59 0.19; O 0.47 0.00 1.75; H 1.45 0.00 1.83; O -0.36 0.97 -1.67; H 0.48 1.14 -2.14; H -0.66 1.87 -0.79"}]}, {"whole_spin": "quartet", "tries": 288, "path": "The lowest found. A lower one may exist.", "stages": [{"saddle_between": "the reactants' complex and the products' complex, by descents in DFT", "imaginary_mode_cm-1": "330i", "enthalpy_over_the_free_reactants_at_298_K_kJ_mol": {"ωB97M-V": -53.7, "PW6B95-D3(BJ)": -48.2, "PBE0-D3(BJ)": -53.0, "r²SCAN-D4": -63.1, "CCSD(T)": -56.3, "range": "14.9 kJ/mol, 27% of their mean size", "signs": "agree"}, "of_which_zero_point_kJ_mol": 5.0, "entropy_at_298_K_J_mol_K": -166.1, "parting": ["Ru–F 2.14 Å, order 0.38", "H–O 1.38 Å, order 0.30"], "forming": ["Ru–O 1.97 Å, order 0.77", "H–F 1.06 Å, order 0.64"], "charge_on_the_first_reactants_atoms_e": -0.04, "spin_on_them": 2.93, "structure_Å": "Ru 0.00 0.00 0.00; F 1.64 -1.34 -0.33; F 0.23 0.14 1.82; F 1.14 1.40 -0.31; F -1.08 -1.47 0.21; O -1.45 1.09 -0.15; H -2.27 0.58 -0.01; O 0.21 -0.50 -1.89; H 1.26 -1.18 -1.30; H 0.45 0.25 -2.45"}], "lowest_complexes_found": [{"what": "the reactants' complex", "enthalpy_over_the_free_reactants_at_298_K_kJ_mol": {"ωB97M-V": -118.3, "PW6B95-D3(BJ)": -111.2, "PBE0-D3(BJ)": -111.8, "r²SCAN-D4": -120.2, "range": "9.0 kJ/mol, 8% of their mean size", "signs": "agree"}, "entropy_at_298_K_J_mol_K": -150.0, "parting": ["Ru–F 1.86 Å, order 0.82", "H–O 0.97 Å, order 0.95"], "forming": ["Ru–O 2.16 Å, order 0.40", "H–F 2.56 Å, order 0.00"], "charge_on_the_first_reactants_atoms_e": -0.25, "spin_on_them": 2.99}]}], "rates": {"whole_spin": "quartet", "°C": [100, 200, 300, 400], "log10_rate_constant_cm3_per_molecule_and_s": {"ωB97M-V": [-9.3, -9.4, -9.9, -10.4], "PW6B95-D3(BJ)": [-9.3, -9.7, -10.3, -10.8], "PBE0-D3(BJ)": [-9.3, -9.5, -10.0, -10.5], "r²SCAN-D4": [-10.7, -10.6, -10.6, -10.6], "CCSD(T)": [-9.3, -9.3, -9.7, -10.2], "range": [1.4, 1.3, 0.9, 0.6]}, "ωB97M-V_log10_chance_per_collision": [0.0, -0.2, -0.7, -1.3], "ωB97M-V_limited_at_300_°C_by": "a saddle", "ωB97M-V_tunnelling_factor_at_the_highest_saddle": [1.0, 1.0, 1.0, 1.0]}, "doubts": ["Some of these results are doubtful; see the notes after them."], "notes_on_the_results": {"doubts": ["The doublet saddle mixes spins (⟨S²⟩ is 1.10 in ωB97M-V, for 0.75), so one determinant describes it poorly, and nothing was projected out.", "The rate is the quartet path's, which the products in their lowest spins can reach only by a change of spin. That crossing wasn't calculated, and can make it far slower, unless they can first form in that spin at little cost.", "Its highest saddle lies below the free reactants in electronic energy, where transition-state theory overstates the rate. No barrier was sought on the way into the complex before it."]}, "run_times": ["search over shapes, conformers and spins, with the learned potential OrbMol-v2, 4 runs (2 to 8 atoms): 12 to 39 s each on 4 vCPUs (AMD EPYC, Intel Xeon).", "ωB97X-D3(BJ) relaxations and vibrations, and single points in four functionals, in PySCF, 3 runs (7 to 8 atoms): 3,523 to 7,475 s each on 16 vCPUs (AMD EPYC).", "search for forms with the ligands in other places, with the learned potential OrbMol-v2 (7 atoms): 21 s on 4 vCPUs (Intel Xeon).", "ωB97X-D3(BJ) relaxations and vibrations, and single points in four functionals, in PySCF, 2 runs (2 to 3 atoms): 10 to 18 s each on 4 vCPUs (AMD EPYC).", "search for a reaction's path, with the learned potential OrbMol-v2, 4 runs (10 atoms): 206 to 522 s each on 16 vCPUs (AMD EPYC).", "ωB97X-D3(BJ) saddle search and vibrations, and single points in four functionals, in PySCF, 2 runs (10 atoms): 3,435 to 4,675 s each on 8 vCPUs (AMD EPYC, Intel Xeon).", "ωB97X-D3(BJ) relaxation of a complex, its vibrations, and single points in four functionals, in PySCF (10 atoms): 1,241 s on 8 vCPUs (AMD EPYC).", "CCSD(T) in a triple-zeta basis, and MP2 in that and a quadruple-zeta one, in PySCF (10 atoms): 6,128 s on 32 vCPUs (AMD EPYC).", "CCSD(T) in a triple-zeta basis, and MP2 in that and a quadruple-zeta one, in PySCF, 2 runs (7 to 8 atoms): 3,579 to 4,968 s each on 16 vCPUs (AMD EPYC).", "CCSD(T) in a triple-zeta basis, and MP2 in that and a quadruple-zeta one, in PySCF, 2 runs (2 to 3 atoms): 4 to 5 s each on 4 vCPUs (AMD EPYC)."]}